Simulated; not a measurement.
{"property": "how strain changes a point defect's energies", "host": "orthorhombic Si2N2O", "formula": "Si2N2O", "defect": "N on a site of O paired with an interstitial H", "symbol": "N_O–H_i", "method": "Plane-wave PAW DFT, in a supercell of 160 sites with one k-point away from Γ, Gaussian smearing of 0.01 eV and no symmetry, at 0 K and without vibrations, dispersion or spin–orbit coupling. Each charge starts from its own lowest site, structure and spin, which a search of many sites, rebonded shapes and random moves had found in r²SCAN and HSE06, without strain and with an older build. HSE06 relaxed the atoms to 0.005 eV/Å without strain, and to 0.01 at each strain of the series. DD-r²SCAN, r²SCAN and HSEsol each moved the atoms again, without strain. Each method has its own lattice and elastic constants, and its cutoff's middle is 510 eV in HSE06, 570 eV in DD-r²SCAN, 570 eV in r²SCAN and 570 eV in HSEsol. DD-r²SCAN is a dielectric-dependent global hybrid on r²SCAN, whose 31.1% of exact exchange is the inverse of r²SCAN's optical permittivity. Each relaxed cell was searched for lower electronic states, with an open shell's net spin held. A strained one starts from the unstrained structure and magnetic order, so another form may come lower under strain. Dipoles come from the stress less the perfect supercell's, averaged over the defect's own symmetry. Charged formation energies have Kumagai and Oba's correction, with r²SCAN's static permittivity and its slope in the strain. Their dipoles take the band edge's own slope, in place of the program's estimated offset.", "known_error": "Against measurements, and as a share of their mean size, HSE06 missed the volumes of 12 dopants in Si, Ge, GaAs and diamond by 20% on average, the pressure shifts of 16 levels in Si, Ge, GaAs and InP by 19%, and the traceless dipoles of 6 defects in Si and diamond by 26%, with every clear sign right. Most of those levels' shifts are largely the band's own. No other host was checked, and so no oxide or nitride.", "definitions": "Strain and stress are positive in tension. The conventional cell's a lies along x and its b in the plane of x and y, and tensors are listed as xx, yy, zz, yz, xz and xy. The elastic dipole is minus the formation energy's slope in the strain, with the atoms' chemical potentials fixed. The relaxation volume is that energy's slope in the pressure, where 1 Å³ is 6.24 meV/GPa. It's the crystal's change of volume at a fixed number of sites. An atom's listed neighbours are only its nearest, and may leave out bonds that are over about a tenth longer. A charged defect's values depend on where its electrons go, and have the Fermi level tied to the valence band's top unless they name the conduction band. Where a strain splits either edge, dipoles and slopes take its mean, while the series takes the highest valence state and the lowest conduction one. Under biaxial strain the crystal is a film on the named plane with a free face, and under uniaxial stress a bar along the named direction with free sides, both by linear elasticity. The values hold only for the printed form and its copies under the host's symmetry. Any form on an unlike site or along an unlike bond wasn't strained, though it can lie close in energy and have slopes of the other sign.", "notes": ["At the charge -2: In the search this pair lay above its separated parts at every Fermi level, so it isn't bound, and would last only while they can't move.", "All the methods share a supercell and k-point that needn't have the host's symmetry. Where an unpaired electron has nearly equal orbitals to choose from, that can pick one or turn the dipole.", "r²SCAN has no value for the charge +1, since a carrier spread over the supercell."], "host_crystal": {"space_group": "Cmc2_1", "a_b_c_Å": {"HSE06": [8.887, 5.506, 4.857], "DD-r²SCAN": [8.832, 5.474, 4.829], "r²SCAN": [8.885, 5.501, 4.856], "HSEsol": [8.856, 5.485, 4.836]}, "volume_per_atom_Å3": {"HSE06": 11.88, "DD-r²SCAN": 11.67, "r²SCAN": 11.87, "HSEsol": 11.75}, "bulk_modulus_GPa": {"HSE06": 143, "DD-r²SCAN": 147, "r²SCAN": 134, "HSEsol": 139}, "elastic_constants_in_HSE06_GPa": {"C11": 337, "C12": 91, "C13": 59, "C22": 260, "C23": 39, "C33": 337, "C44": 143, "C55": 64, "C66": 80}, "band_gap_eV": {"HSE06": 6.59, "DD-r²SCAN": 8.2, "r²SCAN": 5.63, "HSEsol": 6.57}, "gap_under_pressure_meV_per_GPa": {"HSE06": 57.8, "DD-r²SCAN": 63.2, "r²SCAN": 66.4, "HSEsol": 59.0}, "dipole_to_add_per_unit_charge_for_the_conduction_band_in_HSE06_eV": [11.1, 5.8, 9.1, 0.0, 0.0, 0.0]}, "states": [{"charge": 1, "net_spin_μB": 1, "structure_in_HSE06": {"point_group_within_0.04_Å": "m", "in_words": "One H lies between the sites, with 1 N at 1.03 Å. One N has 1 H at 1.03 Å and 2 Si at 1.78 Å, and lies 0.33 Å from a site of O, which in the perfect crystal has 2 neighbours at a mean 1.62 Å. The largest moments, in μB, are 0.55 on N.", "nearest_atoms_Å": ["N 0.00 0.48 -0.17", "H 0.00 -0.48 0.17", "Si 1.70 1.03 -0.18", "Si -1.70 1.03 -0.18"]}, "Bader_charges_and_volumes_in_HSE06": "H +0.44 e and 3.9 Å³; N -1.53 e and 16.4 Å³; the perfect host's N -2.39 e and 17.4 Å³; the perfect host's O -1.69 e and 17.7 Å³; the perfect host's Si +3.24 e and 3.0 Å³", "elastic_dipole_eV": {"HSE06": [-1.4, -0.2, -0.4, 0.6, 0.0, 0.0], "DD-r²SCAN": [-1.6, -0.3, -0.6, 0.7, 0.0, 0.0], "HSEsol": [-2.2, -0.8, -0.7, 0.6, 0.0, 0.0]}, "relaxation_volume_Å3": {"HSE06": -0.6, "DD-r²SCAN": -0.7, "HSEsol": -1.3}, "relaxation_volume_with_the_Fermi_level_at_the_conduction_band_Å3": {"HSE06": 8.6, "DD-r²SCAN": 9.4, "HSEsol": 8.1}, "slopes_of_the_formation_energy": {"meV_per_%_of_biaxial_strain": {"(0 0 1)": {"HSE06": 14, "DD-r²SCAN": 17, "HSEsol": 28}}, "meV_per_%_of_strain_under_uniaxial_stress": {"[1 0 0]": {"HSE06": 13, "DD-r²SCAN": 14, "HSEsol": 19}}}}, {"charge": 0, "net_spin_μB": 0, "structure_in_HSE06": {"point_group_within_0.1_Å": "m", "in_words": "One H lies between the sites, with 1 N at 1.01 Å. One N has 1 H at 1.01 Å and 2 Si at 1.71 Å, and lies 0.21 Å from a site of O, which in the perfect crystal has 2 neighbours at a mean 1.62 Å.", "nearest_atoms_Å": ["N 0.00 0.46 0.21", "H 0.00 -0.46 -0.21", "Si 1.60 0.94 0.55", "Si -1.60 0.94 0.55"]}, "Bader_charges_and_volumes_in_HSE06": "H +0.40 e and 4.1 Å³; N -1.99 e and 17.7 Å³", "elastic_dipole_eV": {"HSE06": [3.8, -0.2, -0.6, 1.0, 0.0, 0.0], "DD-r²SCAN": [3.9, -0.4, -0.7, 1.1, 0.0, 0.0], "r²SCAN": [3.6, -0.3, -0.6, 1.0, 0.0, 0.0], "HSEsol": [3.5, -0.5, -0.8, 1.0, 0.0, 0.0]}, "relaxation_volume_Å3": {"HSE06": 0.8, "DD-r²SCAN": 0.6, "r²SCAN": 0.8, "HSEsol": 0.5}, "slopes_of_the_formation_energy": {"meV_per_%_of_biaxial_strain": {"(0 0 1)": {"HSE06": -38, "DD-r²SCAN": -36, "r²SCAN": -34, "HSEsol": -32}}, "meV_per_%_of_strain_under_uniaxial_stress": {"[1 0 0]": {"HSE06": -39, "DD-r²SCAN": -41, "r²SCAN": -38, "HSEsol": -37}}}}, {"charge": -2, "net_spin_μB": 0, "structure_in_HSE06": {"point_group_within_0.1_Å": "1", "in_words": "One H lies between the sites, with 1 Si at 1.50 Å. One N has 2 Si at 1.60 to 1.61 Å, and lies on a site of O, which in the perfect crystal has 2 neighbours at a mean 1.62 Å. One O has 2 Si at 1.60 to 1.67 Å, and lies 0.48 Å from a site of O, which in the perfect crystal has 2 neighbours at a mean 1.62 Å. The host's other largest moves are Si by 0.39 Å.", "nearest_atoms_Å": ["N -0.21 1.75 1.38", "O -0.34 -1.71 -1.30", "H 0.55 -0.11 -0.09", "Si 1.15 -1.37 -0.63", "Si -1.86 -1.74 -0.79", "Si -1.74 2.12 1.68", "Si 1.33 2.11 1.68"]}, "Bader_charges_and_volumes_in_HSE06": "H -0.73 e and 9.3 Å³; N -2.33 e and 21.1 Å³; O -1.69 e and 15.3 Å³", "elastic_dipole_eV": {"HSE06": [20.1, 4.2, 7.7, 0.1, 1.6, 3.3], "DD-r²SCAN": [21.7, 5.0, 8.3, 0.2, 1.7, 3.5], "r²SCAN": [20.9, 5.8, 8.6, 0.2, 1.7, 3.3], "HSEsol": [20.4, 4.2, 7.7, 0.0, 1.6, 3.3]}, "relaxation_volume_Å3": {"HSE06": 10.5, "DD-r²SCAN": 11.3, "r²SCAN": 12.7, "HSEsol": 10.9}, "relaxation_volume_with_the_Fermi_level_at_the_conduction_band_Å3": {"HSE06": -8.0, "DD-r²SCAN": -9.0, "r²SCAN": -8.5, "HSEsol": -8.0}, "slopes_of_the_formation_energy": {"meV_per_%_of_biaxial_strain": {"(0 0 1)": {"HSE06": -220, "DD-r²SCAN": -246, "r²SCAN": -245, "HSEsol": -225}}, "meV_per_%_of_strain_under_uniaxial_stress": {"[1 0 0]": {"HSE06": -177, "DD-r²SCAN": -190, "r²SCAN": -180, "HSEsol": -180}}}}], "levels": [{"transition": "(+1/0)", "notes": ["In HSEsol it lies outside the gap."], "above_the_valence_band_eV": {"HSE06": 0.02, "DD-r²SCAN": 0.84, "HSEsol": -0.01}, "growth_of_its_distance_from_the_valence_band_meV_per_GPa": {"HSE06": 9, "DD-r²SCAN": 9, "HSEsol": 11}, "growth_of_its_distance_from_the_conduction_band_meV_per_GPa": {"HSE06": 49, "DD-r²SCAN": 55, "HSEsol": 48}}, {"transition": "(0/-2)", "above_the_valence_band_eV": {"HSE06": 5.49, "DD-r²SCAN": 6.48, "r²SCAN": 4.78, "HSEsol": 5.52}, "growth_of_its_distance_from_the_valence_band_meV_per_GPa": {"HSE06": 31, "DD-r²SCAN": 33, "r²SCAN": 37, "HSEsol": 33}, "growth_of_its_distance_from_the_conduction_band_meV_per_GPa": {"HSE06": 27, "DD-r²SCAN": 30, "r²SCAN": 29, "HSEsol": 26}}], "agreement_of_the_methods": "Each of the defect's volumes and slopes has 3 to 4 methods. Of the 15 that aren't close to zero, they agree on every sign, and their range is a median 15% of the largest size. They agree on the order of the charges' volumes.", "series_in_HSE06": {"hydrostatic_pressure": {"volume_change_%": [-1.5, 0.0, 1.5], "pressure_GPa": [2.08, 0.0, -2.21], "band_gap_eV": [6.716, 6.587, 6.467], "charge_+1": {"change_in_formation_energy_meV": [-16, 0, 2], "the_same_at_the_conduction_band_meV": [113, 0, -119], "mean_distance_from_H_to_its_1_nearest_N_Å": [1.026, 1.026, 1.026], "mean_distance_from_N_to_its_1_nearest_H_Å": [1.026, 1.026, 1.026]}, "charge_0": {"change_in_formation_energy_meV": [9, 0, -12], "mean_distance_from_H_to_its_1_nearest_N_Å": [1.011, 1.011, 1.011], "mean_distance_from_N_to_its_1_nearest_H_Å": [1.011, 1.011, 1.011]}, "charge_-2": {"change_in_formation_energy_meV": [151, 0, -138], "mean_distance_from_H_to_its_1_nearest_Si_Å": [1.5, 1.501, 1.502], "mean_distance_from_N_to_its_2_nearest_Si_Å": [1.606, 1.607, 1.609]}, "(+1/0)_above_the_valence_band_eV": [0.042, 0.016, 0.003], "(0/-2)_above_the_valence_band_eV": [5.561, 5.49, 5.427]}, "biaxial_strain_on_(0 0 1)": {"strain_%": [-2.0, -1.0, 0.0, 1.0, 2.0], "stress_GPa": [-6.86, -3.59, 0.0, 3.87, 7.85], "volume_change_per_unit_strain": 1.71, "band_gap_eV": [6.892, 6.735, 6.587, 6.447, 6.306], "rise_of_the_valence_top_beyond_its_mean_slope_meV": [-27, -7, 0, -6, -22], "charge_+1": {"change_in_formation_energy_meV": [-91, -31, 0, -1, -30], "the_same_at_the_conduction_band_meV": [214, 116, 0, -142, -312], "mean_distance_from_H_to_its_1_nearest_N_Å": [1.025, 1.025, 1.026, 1.026, 1.027], "mean_distance_from_N_to_its_1_nearest_H_Å": [1.025, 1.025, 1.026, 1.026, 1.027]}, "charge_0": {"change_in_formation_energy_meV": [62, 34, 0, -42, -92], "mean_distance_from_H_to_its_1_nearest_N_Å": [1.009, 1.01, 1.011, 1.012, 1.012], "mean_distance_from_N_to_its_1_nearest_H_Å": [1.009, 1.01, 1.011, 1.012, 1.012]}, "charge_-2": {"change_in_formation_energy_meV": [488, 236, 0, -213, -413], "mean_distance_from_H_to_its_1_nearest_Si_Å": [1.513, 1.503, 1.501, 1.5, 1.498], "mean_distance_from_N_to_its_2_nearest_Si_Å": [1.606, 1.605, 1.607, 1.611, 1.615]}, "(+1/0)_above_the_valence_band_eV": [0.17, 0.082, 0.016, -0.024, -0.045], "notes": ["At +1% and +2%, (+1/0) lies in the valence band, so the charge +1 isn't stable in the gap there, though the supercell holds it."], "(0/-2)_above_the_valence_band_eV": [5.703, 5.591, 5.49, 5.404, 5.329]}, "uniaxial_stress_along_[1 0 0]": {"strain_%": [-1.0, 0.0, 1.0], "stress_GPa": [-2.97, 0.0, 3.0], "volume_change_per_unit_strain": 0.53, "band_gap_eV": [6.659, 6.587, 6.501], "charge_+1": {"change_in_formation_energy_meV": [-14, 0, 12], "the_same_at_the_conduction_band_meV": [57, 0, -75], "mean_distance_from_H_to_its_1_nearest_N_Å": [1.025, 1.026, 1.026], "mean_distance_from_N_to_its_1_nearest_H_Å": [1.025, 1.026, 1.026]}, "charge_0": {"change_in_formation_energy_meV": [39, 0, -39], "mean_distance_from_H_to_its_1_nearest_N_Å": [1.01, 1.011, 1.012], "mean_distance_from_N_to_its_1_nearest_H_Å": [1.01, 1.011, 1.012]}, "charge_-2": {"change_in_formation_energy_meV": [172, 0, -179], "mean_distance_from_H_to_its_1_nearest_Si_Å": [1.503, 1.501, 1.5], "mean_distance_from_N_to_its_2_nearest_Si_Å": [1.605, 1.607, 1.61]}, "(+1/0)_above_the_valence_band_eV": [0.07, 0.016, -0.034], "notes": ["At +1%, (+1/0) lies in the valence band, so the charge +1 isn't stable in the gap there, though the supercell holds it."], "(0/-2)_above_the_valence_band_eV": [5.556, 5.49, 5.42]}}, "run_times": ["HSE06 relaxation and search for lower states of the perfect supercell, in the DFT code (160 atoms): 24 s on one H200.", "HSE06 relaxation and search for lower states, in the DFT code, 3 runs (161 atoms): 25 to 26 s each on one H100.", "HSE06 relaxations and searches for lower states under strain of the perfect supercell, in the DFT code, 3 runs (160 atoms): 44 to 80 s each on one H200.", "HSE06 relaxations and searches for lower states under strain, in the DFT code, 3 runs (161 atoms): 143 to 151 s each on one H100.", "DD-r²SCAN relaxation and search for lower states of the perfect supercell, in the DFT code (160 atoms): 47 s on one H200.", "DD-r²SCAN relaxation and search for lower states, in the DFT code, 3 runs (161 atoms): 35 to 36 s each on one H100.", "r²SCAN relaxation and search for lower states of the perfect supercell, in the DFT code (160 atoms): 101 s on 8 vCPUs (AMD EPYC).", "r²SCAN relaxation and search for lower states, in the DFT code, 3 runs (161 atoms): 149 to 386 s each on 8 vCPUs (AMD EPYC 9755).", "HSEsol relaxation and search for lower states of the perfect supercell, in the DFT code (160 atoms): 34 s on one H200.", "HSEsol relaxation and search for lower states, in the DFT code, 3 runs (161 atoms): 36 to 37 s each on one H100."]}